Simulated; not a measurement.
{"series": "The size of Cu on a site of Si in crystals with a gap, at the charge 0", "what_changes": "the host", "about": "These values are gathered from the members' own records, and the series may have further members that aren't given here. A pair of members is compared in the methods that have both. The methods disagree on it if two put it in opposite orders, each by more than any stated margin, and it's otherwise too close to tell if one is within that margin. Signs are counted likewise. A percentage is null where the mean size is within the margin. Agreement between methods doesn't show that they're right.", "quantities": [{"quantity": "the relaxation volume, in Å³", "methods_and_checks": ["Plane-wave PAW DFT, from supercells' stresses, with each method on its own lattice. Against measurements, and as a share of their mean size, HSE06 missed the volumes of 12 dopants in Si, Ge, GaAs and diamond by 20% on average, the pressure shifts of 16 levels in Si, Ge, GaAs and InP by 19%, and the traceless dipoles of 6 defects in Si and diamond by 26%, with every clear sign right. Most of those levels' shifts are largely the band's own. No other host was checked, and so no oxide or nitride."], "members": [{"member": "3C-SiC", "HSE06": 3.4, "DD-r²SCAN": 3.3, "r²SCAN": 3.1}, {"member": "4H-SiC", "HSE06": 3.4, "DD-r²SCAN": 3.3, "r²SCAN": 3.1}, {"member": "SiGe ordered as zinc blende", "note": "The search's lowest state in HSE06 had three unpaired electrons. A distorted one with a single unpaired electron was chosen by hand instead, as the likelier real state, so it needn't be HSE06's lowest.", "HSE06": -0.1, "DD-r²SCAN": -1.0, "r²SCAN": -1.4}, {"member": "silicon", "note": "The search's lowest state in HSE06 had three unpaired electrons. A distorted one with a single unpaired electron was chosen by hand instead, as the likelier real state, so it needn't be HSE06's lowest.", "HSE06": -3.1, "DD-r²SCAN": -3.6, "r²SCAN": -3.8}, {"member": "α-quartz", "note": "This volume may depend on the supercell."}]}]}